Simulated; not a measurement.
{"reaction": "Ru(chd)(CO)2 + SiH2Cl2 → RuH(SiHCl2)(chd)(CO)2", "what": "Oxidative addition in the gas: the metal inserts into the Si–H bond of SiH2Cl2.", "abbreviations": {"chd": "1,3-cyclohexadiene, C6H8"}, "about": "One reaction of two uncharged molecules in the gas. The first is a precursor for atomic layer or chemical vapour deposition, a fragment of one or the product of its earlier exchanges, and the other a co-reactant, etchant, by-product or radical that it may meet. Such reactions run where doses overlap, and are only analogues of those on a surface. The reaction was listed by rule, so the same pair may react faster in another way, and its molecules may never have been made. Each is taken as a monomer, though some, such as BH3 and many of Al's, dimerise. Formulas show which atoms are joined, and no multiple bonds.", "method": {"program": "PySCF 2.15.1, in Gaussian basis sets with density fitting. Elements beyond Kr have scalar-relativistic core potentials, and lighter ones no relativity.", "search": "The learned potential OrbMol-v2 searched each molecule's shapes, conformers and spins. It sought the path from random guesses with the bonds half made, and by drawing the free molecules together, and followed each saddle down on both sides. Isomers of one complex are taken to interconvert freely.", "structures": "The lowest few forms of each molecule and the lowest path's saddles were relaxed in ωB97X-D3(BJ), in def2-TZVP with def2-SVP on C and H. So were that path's intermediates, and the reactants' complex and the deepest one where the potential binds them by over 34 kJ/mol, in one whole spin. That functional also gave the harmonic vibrations (by finite differences), the dipoles, the Mayer bond orders and the Hirshfeld charges, whose free atoms are spherical, spin-restricted Hartree–Fock ones.", "energies": "Single points on those structures in def2-TZVPD, with no counterpoise correction. ωB97M-V is the main method, and each molecule has the spin that is lowest in it. Open shells are unrestricted, and so is a singlet saddle, pair's complex or molecule with a partly filled d shell, where ωB97X-D3(BJ) finds that lower. Those states were tested for stability only in that functional, from which the others start. The d⁰ molecules of Cr, Ru and Os were tested too, unless a doubt says otherwise, but are taken as open shells only where all four functionals prefer that by 8 kJ/mol or more, since exact exchange favours it. Other singlet molecules are restricted and untested. r²SCAN has no exact exchange, and usually puts barriers too low. Spin–orbit coupling is left out, but for the levels of free O, OH and halogen atoms, which are from separate first-order PBE0 runs in our DFT code.", "thermal_terms": "Ideal gases at 1 bar, of rigid rotors with unscaled harmonic vibrations, each in one conformer. The entropy of modes under about 100 cm⁻¹ is damped by Grimme's formula. All the methods share these terms.", "rates": "Transition-state theory from the free reactants over each saddle, with Eckart's tunnelling. That is in series with their meeting, as hard spheres 5 Å across, and with the products' parting, by detailed balance with such a meeting (or for a single product, with its falling apart at kT/h). They're forward rates, in the limit of high pressure, with any complex in a steady state. An error of 10 kJ/mol changes one eightfold at 300 °C. The shared entropies' error can be tenfold too, and isn't in the spread."}, "known_errors": ["Against measurements on small molecules, ωB97M-V missed three of our five marks. Its reaction enthalpies are off by 7 kJ/mol on average (8%) in 27 cases with no transition metal, which passed, and by 20 (24%) in 14 with one, which missed. Its 16 rates of abstraction are off threefold on average, which passed. Its 12 other rates are off twentyfold, and their changes between like cases by 106%, which missed. The worst are its only two of transition metals: Ti(NMe2)4 with NH3 is ten million times too slow, for no known reason, and Fe(CO)4 with H2, which changes spin, 20,000 times too fast. Its 20 activation energies are off by 7 kJ/mol (42%), which missed. In that order CCSD(T), which lacks that Ti case, is off by 6%, 16%, elevenfold, eightfold and 21%. Four more cases have no calculated rate. Nearly all the rates are of silanes and germanes, and none is of Mo, W, Ru, Rh or Ir, nor of an exchange between centres, a silylation, an addition to an oxo or a transfer of O.", "In 47 random cases with a rate, most of them small, a separate search from other random starts gave one over ten times higher in 1 (2%), by 300,000 times, and over ten times lower in 2.", "DFT refines only the potential's lowest saddle for a stage, unless that fails. "], "molecules": {"Ru(chd)(CO)2": {"spin": "singlet", "charges_e": ["Ru +0.30"], "dipole_D": 2.56, "symmetry_number": 1}, "SiH2Cl2": {"spin": "singlet", "reacting_bonds": ["Si–H 1.47 Å, order 0.94"], "charges_e": ["Si +0.35"], "dipole_D": 1.23, "symmetry_number": 2}, "RuH(SiHCl2)(chd)(CO)2": {"spin": "singlet", "reacting_bonds": ["Ru–Si 2.35 Å, order 0.79", "Ru–H 1.63 Å, order 0.59"], "charges_e": ["Ru +0.25"], "dipole_D": 5.16, "symmetry_number": 1}}, "the_parted_bond_in_the_product": "Si–H 1.93 Å, order 0.30", "reaction_enthalpy_at_298_K_kJ_mol": {"ωB97M-V": -135.3, "PW6B95-D3(BJ)": -119.4, "PBE0-D3(BJ)": -131.4, "r²SCAN-D4": -122.0, "range": "15.9 kJ/mol, 13% of their mean size", "signs": "agree"}, "of_which_zero_point_kJ_mol": 5.4, "reaction_entropy_at_298_K_J_mol_K": -187.2, "ωB97M-V_reaction_free_energy_at_1_bar_kJ_mol": {"100 °C": -64.8, "200 °C": -45.3, "300 °C": -25.9, "400 °C": -6.6}, "paths": [{"whole_spin": "singlet", "tries": 84, "path": "The lowest found. A lower one may exist.", "stages": [{"no_barrier": "On the potential the free reactants can fall together into the product with no barrier. ωB97X-D3(BJ) single points at 22 places on that approach, from +4 to -152 kJ/mol over those molecules in their lowest spins, show none over 4 kJ/mol, though one between two of them wouldn't show, and that functional and basis tend to bind more than ωB97M-V does."}], "lowest_complexes_found": [{"what": "the reactants' complex", "enthalpy_over_the_free_reactants_at_298_K_kJ_mol": {"ωB97M-V": -55.7, "PW6B95-D3(BJ)": -49.9, "PBE0-D3(BJ)": -54.0, "r²SCAN-D4": -51.4, "range": "5.8 kJ/mol, 11% of their mean size", "signs": "agree"}, "entropy_at_298_K_J_mol_K": -173.9, "parting": ["Si–H 1.47 Å, order 0.95"], "forming": ["Ru–Si 3.29 Å, order 0.07", "Ru–H 3.39 Å, order 0.00"], "other_bonds_between_the_two": ["Ru–Cl 2.56 Å, order 0.34"], "charge_on_the_first_reactants_atoms_e": -0.07}]}], "rates": {"no_saddle": "The methods enter only by the reaction's free energy, so their agreement says nothing of the rate's error.", "°C": [100, 200, 300, 400], "log10_rate_constant_cm3_per_molecule_and_s": {"hard spheres": [-9.6, -9.5, -9.5, -9.5]}, "ωB97M-V_log10_chance_per_collision": [0.0, 0.0, 0.0, 0.0], "ωB97M-V_limited_at_300_°C_by": "the reactants' meeting, so this is only a ceiling, and the need to line up can make the real rate far lower"}, "doubts": ["A single product has to lose its energy in collisions, so at a reactor's low pressure the rate can be far lower, or the product may fall apart in another way.", "Some of these results are doubtful; see the notes after them."], "notes_on_the_results": {"doubts": ["In ωB97X-D3(BJ) RuH(SiHCl2)(chd)(CO)2 has a singlet form at least 51 kJ/mol lower, in which a new C–H bond has formed, so it may not last.", "In the product the parted bond is only 0.46 Å longer than it was, so some of it remains, as a bridge or as in a σ complex."]}, "run_times": ["search over shapes, conformers and spins, with the learned potential OrbMol-v2, 3 runs (5 to 24 atoms): 13 to 209 s each on 4 vCPUs (AMD EPYC, Intel Xeon).", "ωB97X-D3(BJ) relaxations and vibrations, and single points in four functionals, in PySCF (19 atoms): 1,998 s on 8 vCPUs (AMD EPYC).", "ωB97X-D3(BJ) relaxations and vibrations, and single points in four functionals, in PySCF (5 atoms): 66 s on 4 vCPUs (AMD EPYC).", "ωB97X-D3(BJ) relaxations and vibrations, and single points in four functionals, in PySCF (24 atoms): 7,114 s on 16 vCPUs (AMD EPYC).", "search for a reaction's path, with the learned potential OrbMol-v2 (24 atoms): 933 s on 16 vCPUs (AMD EPYC).", "ωB97X-D3(BJ) single points along a path, in PySCF (24 atoms): 1,375 s on 16 vCPUs (AMD EPYC).", "ωB97X-D3(BJ) relaxation of a complex, its vibrations, and single points in four functionals, in PySCF (24 atoms): 4,107 s on 16 vCPUs (AMD EPYC)."]}